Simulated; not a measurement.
{"series": "Pairs of Be on a site of Si with a defect on a site of Si in 4H-SiC, at the charge -2", "what_changes": "the partner", "about": "These values are gathered from the members' own records, and the series may have further members that aren't given here. A pair of members is compared in the methods that have both. The methods disagree on it if two put it in opposite orders, each by more than any stated margin, and it's otherwise too close to tell if one is within that margin. Signs are counted likewise. A percentage is null where the mean size is within the margin. Agreement between methods doesn't show that they're right.", "quantities": [{"quantity": "the relaxation volume with the Fermi level tied to the valence band's edge, in Å³", "methods_and_checks": ["Plane-wave PAW DFT, from supercells' stresses, with each method on its own lattice. Against measurements, and as a share of their mean size, HSE06 missed the volumes of 12 dopants in Si, Ge, GaAs and diamond by 20% on average, the pressure shifts of 16 levels in Si, Ge, GaAs and InP by 19%, and the traceless dipoles of 6 defects in Si and diamond by 26%, with every clear sign right. Most of those levels' shifts are largely the band's own. No other host was checked, and so no oxide or nitride."], "members": [{"member": "Al on a site of Si", "note": "In the search this pair lay above its separated parts at every Fermi level, so it isn't bound, and would last only while they can't move.", "HSE06": 3.7, "DD-r²SCAN": 3.9, "r²SCAN": 3.5}, {"member": "B on a site of Si", "note": "In the search this pair lay above its separated parts at every Fermi level, so it isn't bound, and would last only while they can't move.", "HSE06": -5.9, "DD-r²SCAN": -5.6, "r²SCAN": -6.0}, {"member": "Be on a site of Si", "note": "In the search this pair lay above its separated parts at every Fermi level, so it isn't bound, and would last only while they can't move.", "HSE06": -0.6, "r²SCAN": -0.8, "HSEsol": -0.7}, {"member": "Ga on a site of Si", "note": "In the search this pair lay above its separated parts at every Fermi level, so it isn't bound, and would last only while they can't move.", "HSE06": 4.2, "DD-r²SCAN": 4.4, "r²SCAN": 3.8, "HSEsol": 3.8}, {"member": "Mg on a site of Si", "HSE06": 5.7, "r²SCAN": 6.3, "HSEsol": 5.2}, {"member": "Sc on a site of Si", "HSE06": 7.8, "DD-r²SCAN": 8.1, "r²SCAN": 7.8, "HSEsol": 7.4}, {"member": "Ti on a site of Si", "HSE06": 4.3, "DD-r²SCAN": 4.6, "r²SCAN": 4.4}, {"member": "vanadium on a site of Si", "HSE06": 2.9, "DD-r²SCAN": 3.2, "r²SCAN": 2.9}], "agreement": {"margin": 0.7, "all methods": {"on_each_member's_sign": {"agree": 7, "disagree": 0, "too_close_to_tell": 1}, "on_each_pair's_order": {"agree": 24, "disagree": 0, "too_close_to_tell": 4}}, "r²SCAN against HSE06": {"on_each_member's_sign": {"agree": 7, "disagree": 0, "too_close_to_tell": 1}, "on_each_pair's_order": {"agree": 24, "disagree": 0, "too_close_to_tell": 4}, "mean_difference": -0.025, "mean_absolute_difference_as_percent_of_the_mean_size": 4.6, "mean_absolute_difference_in_changes_between_members_as_percent_of_their_mean_size": 7.0}, "DD-r²SCAN against HSE06": {"on_each_member's_sign": {"agree": 6, "disagree": 0}, "on_each_pair's_order": {"agree": 11, "disagree": 0, "too_close_to_tell": 4}, "mean_difference": 0.267, "mean_absolute_difference_as_percent_of_the_mean_size": 5.6, "mean_absolute_difference_in_changes_between_members_as_percent_of_their_mean_size": 1.1}, "HSEsol against HSE06": {"on_each_member's_sign": {"agree": 3, "disagree": 0, "too_close_to_tell": 1}, "on_each_pair's_order": {"agree": 6, "disagree": 0}, "mean_difference": -0.35, "mean_absolute_difference_as_percent_of_the_mean_size": 7.7, "mean_absolute_difference_in_changes_between_members_as_percent_of_their_mean_size": 4.5}}}]}